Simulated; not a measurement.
{"material": "P-6m2 GaSe(0001) on P-3m1 ZrS₂(0001)", "family": "junctions of semiconductors and insulators", "design": {"substrate": "ZrS2", "film": "GaSe", "fit": 1}, "method": "One abrupt interface between two stoichiometric slabs in vacuum, at 0 K, with the film strained to the substrate. Indices are on the axes of each space group's standard setting. Each crystal was relaxed beforehand in r²SCAN+rVV10 in VASP. The learned potential PET-MAD ranked its faces and endings, and with D3 chose the arrangement, and but for magnetic metals and some other magnets set the film's thinning and inner displacements and each slab's far face, which DFT holds as they are. r²SCAN+rVV10 in our DFT code (PAW, 480 eV, dipole correction) relaxed up to 6 Å on each side of the interface, and the same atoms of each slab alone, for up to three pairs of endings. The values are those of the pair with the highest work of separation less the cost of its two cuts, which is the potential's less what the bare slabs gain in DFT. Band edges are those of the unstrained bulk crystals in HSE06, plus any spin–orbit shift from r²SCAN in VASP, lined up by the atoms' potentials in each slab's middle, and followed to the interface along any field there.", "check_against_measurements": {"summary": "The valence offsets were compared with published measurements on 103 pairs, whatever face was measured, and the conduction offsets on 40, many of them derived from measured gaps. They were 0.91 and 0.93 eV off (root mean square). Half of the valence offsets were within 0.38 eV, but 19 missed by over 1 eV, and the worst by 3.9 eV. Sorted afterwards, those with a face that is said to be made neutral by a partly filled plane, or with a warning of a field, did no better than predicting no change, and those with a gap of over 6 eV were about 1.2 eV off. The work and the dipole are unchecked. About a fifth of the library was added after this comparison: most of its magnets, ordered alloys and semimetals, every crystal of over 24 atoms, and those with Pr, Nd or a noble gas.", "properties": {"valence offset": {"bar": "missed, with a mean error in a change of 0.92 eV, against a bar of 0.35 and 1.76 for predicting no change", "least_change_taken_as_resolved": "0.95 eV"}, "conduction offset": {"bar": "missed, with a mean error in a change of 0.70 eV, against a bar of 0.35 and 1.42 for predicting no change", "least_change_taken_as_resolved": "0.95 eV"}}}, "warnings": ["Nothing tests how far the two crystals would react in time, or whether this interface could be grown. Other faces, endings or oxygen contents can give very different values."], "caution": "Some of these results are doubtful; see the notes after them.", "substrate": {"formula": "ZrS2", "space_group": "P-3m1", "lattice_lengths_A": [3.678, 3.678, 5.856], "face": "(0001)", "cells_in_the_ending": 1, "outer_planes_before_relaxing": "S, Zr at 1.4 Å, S at 2.9 Å", "on_the_relaxed_bare_face": "each element's outermost atom lies at a depth of 0.0 Å for S and 1.4 Å for Zr", "hse06_gap_eV": 1.67, "r2scan_rvv10_gap_without_spin_orbit_coupling_eV": 1.17, "spin_orbit_coupling_included": true, "bare_ionisation_energy_eV": 6.84, "bare_electron_affinity_eV": 5.17}, "film": {"formula": "GaSe", "space_group": "P-6m2", "lattice_lengths_A": [3.76, 3.76, 16.028], "face": "(0001)", "cells_in_the_ending": 1, "outer_planes_before_relaxing": "Se, Ga at 1.2 Å", "on_the_relaxed_bare_face": "each element's outermost atom lies at a depth of 0.0 Å for Se and 1.2 Å for Ga", "note": "The lattice lengths are the unstrained crystal's, and the bare levels the strained film's.", "hse06_gap_eV": 1.78, "r2scan_rvv10_gap_without_spin_orbit_coupling_eV": 1.39, "spin_orbit_coupling_included": true, "bare_ionisation_energy_eV": 5.36, "bare_electron_affinity_eV": 3.58}, "fit": "1 cell of GaSe(0001) on 1 of ZrS₂(0001), with [11-20] along [11-20], in 11.7 Å² and 28 atoms; the film is strained by −2.2% and −2.2% in the plane and +1.5% along its normal", "values": {"valence_offset_eV": 1.38, "conduction_offset_eV": 1.49, "work_of_separation_J_per_m2": 0.29, "shortest_distance_across_A": 3.67, "interface_dipole_eV": -0.1, "alignment": "staggered (type II), with the lower conduction edge in ZrS₂ and the higher valence edge in GaSe"}, "standard_errors": {"valence_offset_eV": 0.2, "conduction_offset_eV": 0.2, "interface_dipole_eV": 0.2, "shortest_distance_across_A": 0.01}, "definitions": {"valence_offset_eV": "The film's valence edge less the substrate's.", "conduction_offset_eV": "The film's conduction edge less the substrate's.", "work_of_separation_J_per_m2": "The energy to part the interface into two relaxed slabs, with the film still strained.", "shortest_distance_across_A": "The shortest distance between an atom of the substrate and one of the film.", "interface_dipole_eV": "How far joining raises the film's levels against the substrate's, from where a common vacuum level puts them.", "standard_errors": "Rough allowances for tied endings, a field in a slab, charge in r²SCAN's bands or a semimetal's gap on the k-mesh. They aren't statistical, and leave out the method's own error."}, "search": ["the learned potential PET-MAD, with D3's dispersion, relaxed 32 placings of 2 pairs of endings, and has a work of separation of 0.37 J/m² for this one", "ZrS₂ ends, before relaxing and in one cell of its face, in S, Zr at 1.4 Å, S at 2.9 Å", "GaSe ends, before relaxing and in one cell of its face, in Se, Ga at 1.2 Å"], "other_endings": ["in the same DFT with GaSe ending in another arrangement of the same planes, which ranks 0.00 J/m² behind: valence offset +1.37 eV, conduction offset +1.48 eV, dipole −0.09 eV and work of separation 0.29 J/m², with a bare ionisation energy of 5.38 eV for GaSe and Se–S nearest across (its joined cell's furthest atom, of S, moved 0.06 Å; less sure, for charge in r²SCAN's own bands)", "another pair of endings ties with the first, in this ranking or in the potential's alone, so its values could have come first"], "bonding": "shortest distance across 3.67 Å (Se–S, the film's atom first); contacts within 1.17 times their covalent radii and 0.7 Å of both atoms' shortest: none", "structure": {"cell_A": [[3.678, 0.0, 0.0], [-1.839, 3.185, 0.0], [0.0, 0.0, 67.2]], "symbols": "S Zr S S Zr S S Zr S S Zr S Se Ga Ga Se Se Ga Ga Se Se Ga Ga Se Se Ga Ga Se", "substrate_atoms": 12, "positions_from_the_learned_potential_A": [[1.84, 1.05, 7.32], [1.84, 3.17, 8.76], [-0.0, 2.12, 10.19], [1.84, 1.06, 13.11], [0.0, 0.0, 14.55], [0.0, 2.12, 15.99], [1.84, 1.06, 18.97], [0.0, 0.0, 20.41], [0.0, 2.12, 21.85], [1.87, 1.07, 24.78], [0.04, 0.01, 26.21], [0.03, 2.14, 27.66], [-1.79, 3.18, 59.88], [0.05, 2.11, 58.69], [0.05, 2.11, 56.25], [-1.79, 3.17, 55.05], [1.91, 1.07, 51.72], [0.07, 0.01, 50.53], [-1.78, 3.17, 48.1], [1.9, 1.04, 46.91], [-1.77, 3.18, 43.59], [0.06, 2.12, 42.4], [0.05, 2.11, 39.97], [-1.79, 3.17, 38.78], [1.91, 1.07, 35.45], [0.07, 0.01, 34.25], [0.07, 0.01, 31.81], [1.91, 1.08, 30.63]], "relaxed_positions_A": [[1.84, 1.05, 7.32], [1.84, 3.17, 8.76], [-0.0, 2.12, 10.19], [1.84, 1.06, 13.11], [0.0, 0.0, 14.55], [0.0, 2.12, 15.99], [1.84, 1.06, 18.97], [0.0, 0.0, 20.41], [0.0, 2.12, 21.85], [1.87, 1.07, 24.77], [0.04, 0.01, 26.21], [0.03, 2.13, 27.65], [-1.79, 3.18, 59.91], [0.05, 2.12, 58.71], [0.05, 2.11, 56.28], [-1.79, 3.18, 55.08], [1.91, 1.07, 51.75], [0.07, 0.01, 50.56], [-1.78, 3.17, 48.13], [1.89, 1.04, 46.93], [-1.78, 3.18, 43.62], [0.06, 2.12, 42.42], [0.05, 2.11, 40.0], [-1.79, 3.18, 38.8], [1.91, 1.07, 35.47], [0.07, 0.01, 34.28], [0.07, 0.01, 31.86], [1.91, 1.07, 30.67]], "largest_force_eV_per_A": 0.022}, "notes_on_the_results": {"warnings": ["In r²SCAN's narrower gaps the two crystals' bands overlap, so charge that passes between them may make the offsets too small."]}, "run_times": ["structure search with the learned potential PET-MAD and D3 (28 atoms): 93 s on 16 vCPUs (AMD EPYC).", "r²SCAN+rVV10 potentials and edges of a bulk crystal in our DFT code, 2 runs (3 to 8 atoms): 5 to 11 s each on 16 vCPUs (AMD EPYC, Intel Xeon).", "HSE06 band edges of a bulk crystal in our DFT code, 2 runs (3 to 8 atoms): 8 to 9 s each on 16 vCPUs (AMD EPYC).", "r²SCAN+rVV10 relaxation of a slab in our DFT code, 5 runs (12 to 28 atoms): 19 to 105 s each on 16 vCPUs (Intel Xeon).", "r²SCAN+rVV10 single point of a slab in our DFT code, 5 runs (12 to 28 atoms): 10 to 98 s each on 16 vCPUs (Intel Xeon)."]}